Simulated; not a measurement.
{"material": "Pnma CaMnO₃(010) on P6₃mc GaN(11-20)", "family": "junctions of semiconductors and insulators", "design": {"substrate": "GaN", "film": "CaMnO3", "fit": 1}, "method": "One abrupt interface between two stoichiometric slabs in vacuum, at 0 K, with the film strained to the substrate. Indices are on the axes of each space group's standard setting. Each crystal was relaxed beforehand in r²SCAN+rVV10 in VASP. The learned potential PET-MAD ranked its faces and endings, and with D3 chose the arrangement, and but for magnetic metals and some other magnets set the film's thinning and inner displacements and each slab's far face, which DFT holds as they are. r²SCAN+rVV10 in our DFT code (PAW, 480 eV, dipole correction) relaxed up to 6 Å on each side of the interface, and the same atoms of each slab alone, for up to three pairs of endings. The values are those of the pair with the highest work of separation less the cost of its two cuts, which is the potential's less what the bare slabs gain in DFT. Band edges are those of the unstrained bulk crystals in HSE06, plus any spin–orbit shift from r²SCAN in VASP, lined up by the atoms' potentials in each slab's middle, and followed to the interface along any field there.", "check_against_measurements": {"summary": "The valence offsets were compared with published measurements on 103 pairs, whatever face was measured, and the conduction offsets on 40, many of them derived from measured gaps. They were 0.91 and 0.93 eV off (root mean square). Half of the valence offsets were within 0.38 eV, but 19 missed by over 1 eV, and the worst by 3.9 eV. Sorted afterwards, those with a face that is said to be made neutral by a partly filled plane, or with a warning of a field, did no better than predicting no change, and those with a gap of over 6 eV were about 1.2 eV off. The work and the dipole are unchecked. About a fifth of the library was added after this comparison: most of its magnets, ordered alloys and semimetals, every crystal of over 24 atoms, and those with Pr, Nd or a noble gas.", "properties": {"valence offset": {"bar": "missed, with a mean error in a change of 0.92 eV, against a bar of 0.35 and 1.76 for predicting no change", "least_change_taken_as_resolved": "0.95 eV"}, "conduction offset": {"bar": "missed, with a mean error in a change of 0.70 eV, against a bar of 0.35 and 1.42 for predicting no change", "least_change_taken_as_resolved": "0.95 eV"}}}, "warnings": ["Real CaMnO₃ has another antiferromagnetic order than this one.", "HSE06 can miss a magnet's gap by over 1 eV. It makes those of iron(III)'s and chromium(III)'s oxides too wide, and those of manganese(II)'s compounds too narrow.", "Nothing tests how far the two crystals would react in time, or whether this interface could be grown. Other faces, endings or oxygen contents can give very different values."], "caution": "Some of these results are doubtful; see the notes after them.", "substrate": {"formula": "GaN", "space_group": "P6_3mc", "lattice_lengths_A": [3.182, 3.182, 5.183], "face": "(11-20)", "cells_in_the_ending": 1, "outer_planes_before_relaxing": "Ga₂N₂, Ga₂N₂ at 1.6 Å", "on_the_relaxed_bare_face": "each element's outermost atom lies at a depth of 0.0 Å for N and 0.2 Å for Ga", "hse06_gap_eV": 3.2, "r2scan_rvv10_gap_without_spin_orbit_coupling_eV": 2.32, "spin_orbit_coupling_included": true, "bare_ionisation_energy_eV": 6.63, "bare_electron_affinity_eV": 3.43}, "film": {"formula": "CaMnO3", "space_group": "Pnma", "lattice_lengths_A": [5.281, 7.41, 5.243], "face": "(010)", "cells_in_the_ending": 1, "outer_planes_before_relaxing": "Mn₂O₂, O₂ at 0.5 Å, Ca₂O₂ at 2.1 Å", "on_the_relaxed_bare_face": "each element's outermost atom lies at a depth of 0.0 Å for O, 0.3 Å for Mn and 2.0 Å for Ca", "space_group_note": "The group is that without the spins. The cell was relaxed in a magnetic order of lower symmetry.", "note": "The lattice lengths are the unstrained crystal's, and the bare levels the strained film's.", "hse06_gap_eV": 1.91, "r2scan_rvv10_gap_without_spin_orbit_coupling_eV": 1.12, "spin_orbit_coupling_included": false, "bare_ionisation_energy_eV": 8.32, "bare_electron_affinity_eV": 6.41}, "fit": "1 cell of CaMnO₃(010) on 1 of GaN(11-20), with [001] along [0001], in 28.6 Å² and 108 atoms; the film is strained by +4.4% and −1.2% in the plane and −0.9% along its normal", "values": {"valence_offset_eV": -0.84, "conduction_offset_eV": -2.13, "work_of_separation_J_per_m2": 3.11, "shortest_distance_across_A": 1.9, "interface_dipole_eV": 0.86, "alignment": "staggered (type II), with the lower conduction edge in CaMnO₃ and the higher valence edge in GaN"}, "standard_errors": {}, "definitions": {"valence_offset_eV": "The film's valence edge less the substrate's.", "conduction_offset_eV": "The film's conduction edge less the substrate's.", "work_of_separation_J_per_m2": "The energy to part the interface into two relaxed slabs, with the film still strained.", "shortest_distance_across_A": "The shortest distance between an atom of the substrate and one of the film.", "interface_dipole_eV": "How far joining raises the film's levels against the substrate's, from where a common vacuum level puts them."}, "search": ["the learned potential PET-MAD, with D3's dispersion, relaxed 32 placings of 2 pairs of endings, and has a work of separation of 2.97 J/m² for this one", "GaN ends, before relaxing and in one cell of its face, in Ga₂N₂, Ga₂N₂ at 1.6 Å", "CaMnO₃ ends, before relaxing and in one cell of its face, in Mn₂O₂, O₂ at 0.5 Å, Ca₂O₂ at 2.1 Å", "the potential has no spin, and was given Ge in place of Mn"], "other_endings": ["in the same DFT with CaMnO₃ ending in Ca₂O₂, Mn₂O₂ at 1.7 Å, O₂ at 2.1 Å, which ranks 1.35 J/m² behind: valence offset −1.40 eV, conduction offset −2.68 eV, dipole −3.01 eV and work of separation 2.29 J/m², with a bare ionisation energy of 5.01 eV for CaMnO₃ and O–Ga nearest across (its joined cell's furthest atom, of Ca, moved 0.43 Å; less sure, for a field in a slab, next to no gap in the joined cell and states deep in a bare slab's gap)"], "bonding": "shortest distance across 1.90 Å (Mn–N, the film's atom first); contacts within 1.17 times their covalent radii and 0.7 Å of both atoms' shortest: Mn–N 7.0 per nm² at 1.90–1.91 Å, O–Ga 10.5 per nm² at 1.97–2.17 Å", "magnetism": ["bulk CaMnO₃ is antiferromagnetic, with 2.7 µB on Mn, which came lowest from 4 collinear starts in VASP's r²SCAN before it was relaxed, by 2 meV for each magnetic atom; longer and non-collinear orders weren't tried, and the real crystal's may differ", "in our DFT code's spheres, which differ from VASP's, its magnetic atoms nearest the interface have 2.5 µB on Mn, against 2.3 µB on Mn at the bare face; inside the slab they have 2.4 µB on Mn", "CaMnO₃'s cells are counted as magnetic ones, and its slab's moments needn't cancel", "with spins started as in the bulk, the joined cell has 0.0 µB, and its parts 0.0"], "moments_of_the_structures_atoms_bohr_magnetons": [-0.0, -0.0, -0.0, -0.0, -0.0, -0.0, -0.0, -0.0, -0.0, -0.0, -0.0, -0.0, -0.0, -0.0, -0.0, -0.0, -0.0, -0.0, -0.0, -0.0, 0.0, 0.0, -0.0, -0.0, -0.0, -0.0, -0.0, -0.0, 0.0, 0.0, -0.0, -0.0, -0.0, -0.0, -0.0, 0.0, 0.0, 0.0, -0.0, -0.0, 0.0, 0.0, 0.01, 0.01, 0.01, 0.01, -0.04, -0.02, -0.0, -0.0, -0.05, -0.05, -0.03, -0.03, -2.43, -2.43, -0.01, -0.01, 0.0, 0.0, -0.01, -0.01, 0.03, 0.03, 2.44, 2.44, 0.03, 0.03, -0.0, -0.0, 0.0, 0.0, -0.03, -0.03, -2.44, -2.44, -0.03, -0.03, -0.0, 0.0, 0.0, 0.0, 0.03, 0.03, 2.44, 2.44, 0.03, 0.03, 0.0, 0.0, -0.0, -0.0, -0.03, -0.02, -2.42, -2.43, -0.02, -0.03, 0.0, -0.0, 0.01, 0.02, 0.0, 0.03, 2.51, 2.53, -0.03, -0.01], "structure": {"cell_A": [[5.183, 0.0, 0.0], [0.0, 5.512, 0.0], [0.0, 0.0, 53.76]], "symbols": "Ga Ga N N Ga Ga N N Ga Ga N N Ga Ga N N Ga Ga N N Ga Ga N N Ga Ga N N Ga Ga N N Ga Ga N N Ga Ga N N Ga Ga N N Ga Ga N N Ca Ca O O O O Mn Mn O O Ca Ca O O O O Mn Mn O O Ca Ca O O O O Mn Mn O O Ca Ca O O O O Mn Mn O O Ca Ca O O O O Mn Mn O O Ca Ca O O O O Mn Mn O O", "substrate_atoms": 48, "positions_from_the_learned_potential_A": [[5.06, 0.73, 7.4], [2.46, 4.78, 7.4], [3.25, 0.93, 7.17], [0.66, 4.57, 7.17], [5.18, 3.65, 8.72], [2.59, 1.86, 8.72], [3.23, 3.68, 8.76], [0.64, 1.84, 8.76], [5.18, 0.91, 10.38], [2.59, 4.6, 10.38], [3.22, 0.93, 10.35], [0.63, 4.58, 10.35], [5.18, 3.67, 11.94], [2.59, 1.84, 11.94], [3.23, 3.67, 11.94], [0.64, 1.84, 11.94], [5.18, 0.92, 13.54], [2.59, 4.59, 13.54], [3.23, 0.92, 13.54], [0.64, 4.59, 13.54], [5.18, 3.67, 15.13], [2.59, 1.84, 15.13], [3.23, 3.67, 15.13], [0.64, 1.84, 15.13], [5.18, 0.92, 16.72], [2.59, 4.59, 16.72], [3.23, 0.92, 16.72], [0.64, 4.59, 16.72], [5.18, 3.67, 18.31], [2.59, 1.84, 18.31], [3.23, 3.67, 18.31], [0.64, 1.84, 18.31], [5.18, 0.92, 19.89], [2.59, 4.6, 19.89], [3.23, 0.92, 19.89], [0.64, 4.59, 19.9], [0.0, 3.67, 21.5], [2.58, 1.85, 21.47], [3.23, 3.68, 21.47], [0.64, 1.83, 21.47], [5.15, 0.89, 23.03], [2.6, 4.62, 23.04], [3.22, 0.92, 23.06], [0.67, 4.6, 23.09], [0.09, 3.71, 24.7], [2.55, 1.86, 24.62], [3.32, 3.68, 24.55], [0.59, 1.85, 24.52], [0.4, 4.54, 46.42], [3.05, 1.79, 46.42], [0.18, 1.42, 46.59], [3.27, 4.18, 46.59], [1.51, 3.11, 44.97], [1.94, 0.35, 44.97], [0.44, 1.52, 44.76], [3.02, 4.27, 44.76], [4.53, 5.42, 44.47], [4.11, 2.66, 44.47], [0.37, 4.01, 42.88], [3.08, 1.25, 42.88], [0.78, 1.6, 42.89], [2.67, 4.35, 42.89], [4.12, 2.69, 41.32], [4.51, 5.45, 41.32], [3.02, 4.26, 41.05], [0.43, 1.5, 41.05], [1.92, 0.3, 40.78], [1.53, 3.06, 40.78], [0.49, 4.47, 39.22], [2.96, 1.72, 39.21], [0.07, 1.39, 39.22], [3.38, 4.15, 39.22], [1.53, 3.06, 37.65], [1.92, 0.3, 37.65], [0.43, 1.5, 37.38], [3.02, 4.26, 37.38], [4.51, 5.45, 37.11], [4.12, 2.69, 37.11], [0.37, 4.04, 35.55], [3.08, 1.28, 35.54], [0.79, 1.6, 35.55], [2.66, 4.36, 35.55], [4.12, 2.69, 33.98], [4.51, 5.45, 33.98], [3.02, 4.26, 33.71], [0.43, 1.5, 33.71], [1.92, 0.3, 33.44], [1.53, 3.06, 33.44], [0.49, 4.47, 31.88], [2.96, 1.72, 31.87], [0.07, 1.39, 31.88], [3.38, 4.15, 31.88], [1.56, 3.05, 30.23], [1.91, 0.3, 30.31], [0.42, 1.47, 30.03], [3.02, 4.26, 30.03], [4.5, 5.43, 29.8], [4.15, 2.67, 29.79], [0.32, 3.98, 28.21], [3.03, 1.3, 28.27], [0.77, 1.45, 28.16], [2.74, 4.41, 28.17], [4.11, 2.55, 26.72], [4.62, 5.27, 26.35], [2.93, 4.35, 26.29], [0.3, 1.37, 26.34], [2.15, 0.58, 26.08], [1.34, 3.48, 26.24]], "relaxed_positions_A": [[5.06, 0.73, 7.4], [2.46, 4.78, 7.4], [3.25, 0.93, 7.17], [0.66, 4.57, 7.17], [5.18, 3.65, 8.72], [2.59, 1.86, 8.72], [3.23, 3.68, 8.76], [0.64, 1.84, 8.76], [5.18, 0.91, 10.38], [2.59, 4.6, 10.38], [3.22, 0.93, 10.35], [0.63, 4.58, 10.35], [5.18, 3.67, 11.94], [2.59, 1.84, 11.94], [3.23, 3.67, 11.94], [0.64, 1.84, 11.94], [5.18, 0.92, 13.54], [2.59, 4.59, 13.54], [3.23, 0.92, 13.54], [0.64, 4.59, 13.54], [5.18, 3.67, 15.13], [2.59, 1.84, 15.13], [3.23, 3.67, 15.13], [0.64, 1.84, 15.13], [5.18, 0.92, 16.72], [2.59, 4.59, 16.72], [3.23, 0.92, 16.72], [0.64, 4.59, 16.72], [5.18, 3.67, 18.31], [2.59, 1.84, 18.31], [3.23, 3.67, 18.31], [0.64, 1.84, 18.31], [5.17, 0.91, 19.89], [2.58, 4.59, 19.89], [3.22, 0.91, 19.89], [0.63, 4.59, 19.91], [-0.01, 3.67, 21.51], [2.57, 1.84, 21.47], [3.22, 3.67, 21.47], [0.62, 1.84, 21.46], [5.14, 0.9, 23.03], [2.57, 4.6, 23.05], [3.21, 0.9, 23.04], [0.64, 4.61, 23.09], [0.06, 3.77, 24.75], [2.55, 1.82, 24.6], [3.28, 3.64, 24.54], [0.58, 1.89, 24.49], [0.4, 4.58, 46.44], [3.06, 1.82, 46.44], [0.18, 1.46, 46.61], [3.28, 4.22, 46.61], [1.51, 3.14, 44.99], [1.94, 0.39, 44.99], [0.44, 1.55, 44.78], [3.02, 4.31, 44.78], [4.53, 5.45, 44.5], [4.11, 2.7, 44.5], [0.38, 4.04, 42.9], [3.08, 1.29, 42.9], [0.79, 1.63, 42.92], [2.67, 4.39, 42.92], [4.12, 2.73, 41.34], [4.52, 5.49, 41.35], [3.02, 4.29, 41.07], [0.43, 1.53, 41.07], [1.92, 0.34, 40.8], [1.53, 3.1, 40.8], [0.49, 4.51, 39.24], [2.97, 1.75, 39.24], [0.07, 1.43, 39.24], [3.38, 4.19, 39.24], [1.53, 3.1, 37.68], [1.92, 0.34, 37.68], [0.43, 1.53, 37.4], [3.02, 4.29, 37.4], [4.52, 5.49, 37.13], [4.12, 2.73, 37.13], [0.38, 4.07, 35.57], [3.08, 1.32, 35.57], [0.79, 1.64, 35.57], [2.67, 4.39, 35.57], [4.12, 2.73, 34.0], [4.52, 5.49, 34.01], [3.02, 4.29, 33.74], [0.43, 1.53, 33.74], [1.92, 0.34, 33.46], [1.53, 3.1, 33.46], [0.49, 4.51, 31.9], [2.97, 1.75, 31.9], [0.07, 1.43, 31.9], [3.38, 4.19, 31.9], [1.52, 3.09, 30.27], [1.94, 0.34, 30.36], [0.42, 1.49, 30.06], [3.02, 4.28, 30.06], [4.54, 5.43, 29.83], [4.11, 2.67, 29.8], [0.35, 4.0, 28.27], [3.05, 1.27, 28.29], [0.74, 1.43, 28.22], [2.76, 4.44, 28.23], [4.1, 2.61, 26.73], [4.72, 5.28, 26.21], [2.99, 4.23, 26.33], [0.42, 1.44, 26.33], [2.18, 0.53, 26.05], [1.37, 3.34, 26.3]], "largest_force_eV_per_A": 0.066}, "notes_on_the_results": {"warnings": ["Alone, the slab of CaMnO₃ carries a field, by which its bare levels were moved 0.16 eV.", "Alone, the slab of CaMnO₃ has states deep in its gap, as a face that isn't fully reconstructed does. Its bare levels, the dipole and the work may therefore be far from a real surface's, and so may the line-up where the crystals hardly bond."]}, "run_times": ["structure search with the learned potential PET-MAD and D3 (108 atoms): 189 s on 16 vCPUs (AMD EPYC).", "r²SCAN+rVV10 potentials and edges of a bulk crystal in our DFT code, 2 runs (4 to 20 atoms): 6 to 11 s each on 16 vCPUs (AMD EPYC, Intel Xeon).", "HSE06 band edges of a bulk crystal in our DFT code, 2 runs (4 to 20 atoms): 9 to 27 s each on 16 vCPUs (AMD EPYC, Intel Xeon).", "r²SCAN+rVV10 relaxation of a slab in our DFT code, 6 runs (48 to 108 atoms): 65 to 1,343 s each on 16 vCPUs (Intel Xeon).", "r²SCAN+rVV10 single point of a slab in our DFT code, 5 runs (48 to 108 atoms): 24 to 301 s each on 16 vCPUs (Intel Xeon)."]}